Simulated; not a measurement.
{"title": "Diffusion of Mg through tetragonal Mo₂N, as an interstitial", "series": ["Guests in tetragonal Mo₂N, between the sites", "Mg in conducting nitrides, between the sites"], "method": "Plane-wave PAW DFT in our DFT code, in a neutral periodic cell of the ideal crystal, of fixed size, at 0 K, with no zero-point energy or spin–orbit coupling. The learned potential PET-OMat-S 1.0 proposed starting structures, and gives none of the values. r²SCAN relaxed them with quicker settings: a 2×2×2 k-mesh, a smearing of 0.2 eV, coarser grids, larger cores for a host's late metals, and plane waves that fade out around 390 eV. r²SCAN's energies are single points at those structures, on a 6×6×6 mesh (interpolated from a coarser one) with that cutoff at 510 eV and a search for lower electronic and magnetic states, and are extrapolated from a smearing of 0.1 eV to none. PBEsol, RPBE and optB86b-vdW gave single points on the coarse mesh, with spin only where r²SCAN has moments and with those structures stretched to each one's own lattice, and take r²SCAN's correction for the mesh.", "search": "The potential found 23 forms and tried 100 paths between them. r²SCAN then made 39 relaxations, screened the saddles that could matter by single points, and made 25 climbing-image elastic bands, from bent starts. No saddle's vibrations were calculated. The search lets the guest push out a host atom that stays near, but adds no other defect to the ideal crystal. This is diffusion through the perfect lattice, while in a real film grain boundaries are often much faster.", "definitions": "The migration barrier is the highest saddle of the lowest path found on which the guest can travel without end, over the defect's lowest form. The highest saddle over the guest's own element is the solution energy plus the barrier. The guest comes from hexagonal close-packed Mg. A relaxation volume is by how much the defect would swell the crystal at a fixed shape (which the bulk modulus also assumes), and directions are on the conventional cell's three axes.", "known_errors": "Interstitials' barriers in compounds haven't been checked against measurements. In tests, a final mesh 1.6 times as dense moved 9 barriers by 0.01 eV on average (0.4% of their size, and 0.03 eV at most), and 21 vacancies' formation energies by 0.03 eV on average (1.4% of their size, and 0.13 eV at most). Cells of twice the size moved 14 barriers by 0.09 eV on average (3.0% of their size, and 0.39 eV at most), and 12 vacancies' formation energies by 0.07 eV on average (2.3% of their size, and 0.29 eV at most). VASP in our DFT code's place moved 7 barriers by 0.01 eV on average (0.3% of their size, and 0.02 eV at most), and 4 vacancies' formation energies by 0.01 eV on average (0.3% of their size, and 0.02 eV at most). The search can miss a lower path or form. Of 53 routes that a test searched again, twice as hard and with other potentials, 4 ended with a saddle or a resting form over 0.1 eV lower, and 2 with one that much higher, by up to 23% of the barrier. ", "doubts": ["Some of these results are doubtful; see the notes after them."], "host": {"name": "tetragonal Mo₂N", "structure": "β-Mo₂N type, which is rock salt with ordered vacancies on half the nitrogen sites", "space_group": "I4_1/amd (141)", "r²SCAN lattice constants, Å": [4.254, 4.254, 7.929], "r²SCAN bulk modulus, GPa": 318, "supercell": "96 sites, at least 11.63 Å from their images", "formation energy, eV per atom": {"r²SCAN": -0.32, "PBEsol": -0.41, "RPBE": -0.14, "optB86b-vdW": -0.39}, "r²SCAN mean Bader charges, e": {"Mo": 0.79, "N": -1.57}}, "values": {"migration barrier, eV": {"r²SCAN": 0.64, "PBEsol": 0.6, "RPBE": 0.66, "optB86b-vdW": 0.59}, "solution energy, eV": {"r²SCAN": 5.76, "PBEsol": 5.9, "RPBE": 5.43, "optB86b-vdW": 5.62}, "highest saddle over the guest's own element, eV": {"r²SCAN": 6.4, "PBEsol": 6.5, "RPBE": 6.09, "optB86b-vdW": 6.21}, "directions": "That barrier is for travel in all three dimensions.", "agreement": "r²SCAN, PBEsol, RPBE and optB86b-vdW put the migration barrier from 0.59 to 0.66 eV, a spread of 11% of r²SCAN's value."}, "rates": {"about": "Each is log₁₀ of a rate in s⁻¹, as ν exp(−E/kT) with that functional's energy. ν is 3.7 THz, the frequency in a sine-shaped well of the limiting hop's r²SCAN height, length and mass. That leaves out the entropy and the number of equivalent hops, which can add two or more decades, and an error of 0.1 eV is 0.75 decades at 400 °C.", "one interstitial's passages over the highest saddle": {"100 °C": {"r²SCAN": 3.9, "PBEsol": 4.5, "RPBE": 3.7, "optB86b-vdW": 4.6}, "400 °C": {"r²SCAN": 7.8, "PBEsol": 8.1, "RPBE": 7.6, "optB86b-vdW": 8.2}, "800 °C": {"r²SCAN": 9.6, "PBEsol": 9.8, "RPBE": 9.5, "optB86b-vdW": 9.8}}}, "the lowest form, in r²SCAN": {"form": "The guest lies off the sites, 0.98 Å from the nearest. Empty or shared site: Mo (1.0 Å from the guest). An atom of Mo (2.3 Å from the guest) lies off the sites, 2.24 Å from an atom of Mo.", "guest's nearest atoms' distances, Å": {"N": [2.2, 2.2, 2.24], "Mo": [2.34, 2.48, 2.59, 2.6, 2.6]}, "guest's Bader charge, e": 1.57, "guest's Bader volume, Å³": 4.6, "guest's moment, μB": 0.0, "relaxation volume, Å³": 18.9, "atoms around the guest (x y z from it, Å)": "N 1.98 -0.97 0.10; N -1.98 -0.97 0.10; N 0.00 -0.89 2.06; Mo 0.00 -2.32 0.32; Mo 0.00 1.42 -2.02; Mo 0.00 1.22 2.28; Mo 2.31 1.18 0.29; Mo -2.31 1.18 0.29; N -2.09 1.16 -1.81; N 2.09 1.16 -1.81; Mo 2.15 -1.00 -1.99; Mo -2.15 -1.00 -1.99; Mo -2.11 -0.96 2.18; Mo 2.11 -0.96 2.18; Mo 0.00 3.32 -0.04"}, "the highest saddle, in r²SCAN": {"on a hop in which": "the guest moves 1.3 Å and an atom of Mo moves 1.13 Å", "guest's nearest atoms' distances, Å": {"N": [2.1, 2.18, 2.51], "Mo": [2.27, 2.32, 2.47, 2.56, 2.61]}, "guest's Bader charge, e": 1.53, "guest's Bader volume, Å³": 4.4, "guest's moment, μB": 0.0, "relaxation volume, Å³": 17.4, "atoms around the guest (x y z from it, Å)": "N -1.17 -0.15 -1.74; N -1.29 1.74 0.29; Mo -2.08 -0.20 0.89; Mo 1.02 -0.37 -2.05; Mo 0.90 2.29 0.28; N -1.31 -2.12 0.30; Mo 0.91 -0.15 2.38; Mo 0.86 -2.46 0.13; Mo -1.27 1.97 -1.80; Mo 2.94 -0.14 0.42; Mo -1.25 -2.26 -1.79; N 0.83 1.98 2.36; N 0.83 -2.27 2.22; Mo -1.26 2.06 2.37; N 3.01 -0.14 -1.66"}, "path": {"about": "Energies here are r²SCAN's with the quicker settings, over form A, which is the lowest with the final ones. These hops can be repeated without end, and each round advances the guest by 2.13 Å along [1 0 0] on average.", "forms": {"A": {"energy, eV": 0.0, "form": "The guest lies off the sites, 0.98 Å from the nearest. Empty or shared site: Mo (1.0 Å from the guest). An atom of Mo (2.3 Å from the guest) lies off the sites, 2.24 Å from an atom of Mo."}, "B": {"energy, eV": 0.17, "form": "The guest lies off the sites, 0.96 Å from the nearest. Empty or shared site: Mo (1.0 Å from the guest). An atom of Mo (2.4 Å from the guest) lies off the sites, 2.26 Å from an atom of N."}, "C": {"energy, eV": 0.25, "form": "The guest lies off the sites, 1.44 Å from the nearest. Empty or shared sites: Mo (1.4 Å from the guest), Mo (1.5 Å from the guest). An atom of Mo (2.2 Å from the guest) lies off the sites, 2.04 Å from an atom of N. An atom of Mo (2.3 Å from the guest) lies off the sites, 2.07 Å from an atom of N."}}, "hops": [{"from": "A", "to": "B", "in which": "an atom of Mo moves 0.63 Å", "top, eV": 0.2}, {"from": "B", "to": "C", "in which": "the guest moves 1.3 Å and an atom of Mo moves 1.13 Å", "top, eV": 0.63}, {"from": "C", "to": "C", "in which": "the guest moves 0.9 Å", "top, eV": 0.27}, {"from": "C", "to": "B", "in which": "the guest moves 1.3 Å and an atom of Mo moves 1.13 Å", "top, eV": 0.63}, {"from": "B", "to": "A", "in which": "an atom of Mo moves 0.63 Å", "top, eV": 0.2}]}, "notes_on_the_results": {"doubts": ["With the quicker settings the perfect supercell distorts by itself, and gains 0.18 eV. Its defects may distort it differently, so their energies are uncertain by about that much.", "In r²SCAN this ideal crystal would gain by forming vacancies at any chemical potentials, so a real one probably differs from it, and nothing is given for an equilibrium.", "The search stopped with hops still untried that might give a lower path."]}, "run_times": ["r²SCAN relaxation of the perfect supercell, in our DFT code (96 atoms): 57 s on 16 vCPUs (AMD EPYC).", "r²SCAN single points at the full cutoff, on the fine mesh with a search for lower electronic states, and on the coarse mesh, in our DFT code, 4 runs (96 to 97 atoms): 766 to 3,504 s each on 16 vCPUs (AMD EPYC, Intel Xeon).", "single points in PBEsol, RPBE, optB86b-vdW, in our DFT code, 2 runs (96 to 97 atoms): 130 to 489 s each on 8 vCPUs (AMD EPYC, AMD EPYC 9755).", "relaxations of a reference crystal or molecule in each functional, in our DFT code, 8 runs (1 to 6 atoms): 6 to 93 s each on 8 vCPUs (AMD EPYC).", "a search for forms and paths with the learned potential PET-OMat-S 1.0, which only proposes structures (97 atoms): 888 s on 8 vCPUs (Intel Xeon).", "a stretch of the search for the lowest path, which is many r²SCAN relaxations and elastic bands, in our DFT code, 7 runs (97 atoms): 1,530 to 4,324 s each on 16 vCPUs (AMD EPYC, Intel Xeon)."]}